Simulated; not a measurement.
{"formula": "Lu11Y5O24", "space_group": "P1", "property": "Bader charges", "method": {"name": "r²SCAN, with Bader's analysis of the density", "program": "our DFT code", "known_error": "In our tests on over 100 crystals, our DFT code's and VASP's mean charges of an element differed by 0.01 e in the median, and by about 0.3 e at most, in perchlorates, where our DFT code's match a calculation with all the electrons."}, "notes": ["A Bader charge is not an oxidation state: in a salt it's usually smaller, and in an alloy it also counts how the atoms share the space.", "Our own script averages the atoms' charges, and gives any maximum of the density on a bond between two like atoms of a non-metal or metalloid to those atoms.", "The remaining notes are on the crystal's structure and ground state.", "The gap in r²SCAN is typically 20 to 30% too narrow, by our tests."], "structure": {"cell": {"a": 9.028, "b": 9.042, "c": 9.042, "alpha": 109.52, "beta": 109.45, "gamma": 109.41}, "sites": [["Lu", "1a", 0, 0, 0], ["Lu", "1a", 0.0011, 0.5001, 0.5024], ["Lu", "1a", 0.2473, 0.7806, 0.0295], ["Lu", "1a", 0.2516, 0.2852, 0.5383], ["Lu", "1a", 0.2836, 0.0335, 0.8172], ["Lu", "1a", 0.4664, 0.7502, 0.7844], ["Lu", "1a", 0.4975, 0.5643, 0.0638], ["Lu", "1a", 0.5005, 0.0684, 0.5697], ["Lu", "1a", 0.7168, 0.5331, 0.7526], ["Lu", "1a", 0.7489, 0.2827, 0.0324], ["Lu", "1a", 0.9661, 0.2509, 0.7842], ["Y", "1a", 0.0339, 0.817, 0.2834], ["Y", "1a", 0.2164, 0.5323, 0.2506], ["Y", "1a", 0.5319, 0.3139, 0.2836], ["Y", "1a", 0.7507, 0.7838, 0.5354], ["Y", "1a", 0.782, 0.0338, 0.3151], ["O", "1a", 0.0173, 0.0608, 0.2639], ["O", "1a", 0.0237, 0.297, 0.58], ["O", "1a", 0.0246, 0.0268, 0.7646], ["O", "1a", 0.2058, 0.7514, 0.7604], ["O", "1a", 0.2162, 0.511, 0.9873], ["O", "1a", 0.2408, 0.0475, 0.5705], ["O", "1a", 0.2627, 0.5223, 0.5055], ["O", "1a", 0.2792, 0.0501, 0.0736], ["O", "1a", 0.2978, 0.8201, 0.3049], ["O", "1a", 0.4773, 0.2723, 0.4947], ["O", "1a", 0.4794, 0.5434, 0.3032], ["O", "1a", 0.4898, 0.5122, 0.8064], ["O", "1a", 0.5093, 0.3142, 0.0184], ["O", "1a", 0.5163, 0.8237, 0.0618], ["O", "1a", 0.5225, 0.0112, 0.7949], ["O", "1a", 0.707, 0.0151, 0.5266], ["O", "1a", 0.7184, 0.7952, 0.7774], ["O", "1a", 0.7416, 0.2423, 0.2598], ["O", "1a", 0.7616, 0.3286, 0.8081], ["O", "1a", 0.7771, 0.7694, 0.2894], ["O", "1a", 0.7957, 0.5537, 0.5498], ["O", "1a", 0.9762, 0.5524, 0.2741], ["O", "1a", 0.9786, 0.7385, 0.9979], ["O", "1a", 0.9841, 0.2467, 0.0408]], "relaxed_in": "r²SCAN", "starting_structure": "a guess, made by putting other elements into another crystal's structure, and relaxing or resizing it with learned potentials"}, "values": {"mean_charges_e": {"Lu": 2.18, "Y": 2.21, "O": -1.46}, "mean_basin_volumes_Å3": {"Lu": 12.3, "Y": 12.8, "O": 15.4}}, "ground_state": {"method": "r²SCAN", "program": "our DFT code", "energy_above_hull_meV_per_atom": 3, "magnetic_order": "none"}, "run_times": {"this_property": ["Our DFT code, r²SCAN single point with Bader charges (40 atoms, 4×4×4 k-mesh): 87 s on 16 vCPUs (AMD EPYC)."]}}